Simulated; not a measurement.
{"formula": "Sc2Ni3In5", "space_group": "Cmc2_1", "property": "orbital make-up of the electronic states", "method": {"name": "r²SCAN, with Löwdin's projections of the states", "program": "our DFT code", "known_error": "In our tests on 61 crystals, our DFT code and VASP agreed within 0.05 eV on a centre and 1 point on a share nine times in ten, but another choice of orbitals often changes a share by 10 to 60% of itself, and typically moves a centre by 0.1 eV, or by 0.3 for an early metal's d and 0.7 for a metal's p."}, "notes": ["Our DFT code projects the states on free atoms' orbitals, made orthogonal by Löwdin's method, and our own script averages over energy, so counts and shares are approximate.", "A shell's centre is the mean energy of the middle 80% of its filled states, over all its element's atoms, and its marks are the means around their 10% and 90% points. Its count includes its share of the bonds, so a formally empty shell has one too.", "Energies are from the Fermi level, and states are counted down to −12 eV, or −17 for Sc 3d, In 5s and In 5p. A shell may have gaps between its marks, so its centre is a mean and needn't be a level. Weight in a distant band can pull a mark far out, and the centre too.", "Densities of states are of both spins, and are converged to about 5%, except beside narrow peaks and in dips. Those at the Fermi level are averaged over about 0.1 eV, so beside a steep edge they take in its tail.", "The rest of the states lies in shells that aren't named, such as most elements' outer s, or in no orbital, as between the atoms. Most metals' empty p shells aren't projected on, so their neighbours' counts and shares take in part of that weight.", "The d shell of Sc is wide enough to take in part of the neighbours' states, so its weight in the filled states and at the Fermi level can be too high.", "These states are calculated without spin–orbit coupling, which would split In 5p."], "structure": {"cell": {"a": 4.269, "b": 25.625, "c": 6.765}, "sites": [["Sc", "4a", 0, 0.0229, 0], ["Sc", "4a", 0, 0.3286, 0.0746], ["Ni", "4a", 0, 0.1083, 0.7537], ["Ni", "4a", 0, 0.2753, 0.582], ["Ni", "4a", 0, 0.456, 0.7741], ["In", "4a", 0, 0.0951, 0.3696], ["In", "4a", 0, 0.2058, 0.8633], ["In", "4a", 0, 0.2098, 0.2922], ["In", "4a", 0, 0.3771, 0.5236], ["In", "4a", 0, 0.4487, 0.1705]], "relaxed_in": "r²SCAN", "starting_structure": "a guess, made by putting other elements into a known structure and scaling its cell"}, "values": {"filled_shells": {"Sc 3d": {"electrons_per_atom": 1.8, "centre_eV": -1.75, "lower_mark_eV": -5.1, "upper_mark_eV": -0.2}, "Ni 3d": {"electrons_per_atom": 8.9, "centre_eV": -1.72, "lower_mark_eV": -2.7, "upper_mark_eV": -0.9}, "In 5s": {"electrons_per_atom": 1.1, "centre_eV": -5.95, "lower_mark_eV": -8.8, "upper_mark_eV": -2.2}, "In 5p": {"electrons_per_atom": 2.3, "centre_eV": -3.17, "lower_mark_eV": -7.2, "upper_mark_eV": -0.6}}, "states_at_the_fermi_level_per_eV_per_atom": 0.5, "mean_states_per_eV_per_atom_in_ranges_from_the_fermi_level": {"−1.5 to 0 eV": 0.87, "−0.3 to 0 eV": 0.58, "0 to 0.3 eV": 0.51, "0 to 1.5 eV": 0.5}, "shares_at_the_fermi_level_percent": {"In 5p": 31, "Sc 3d": 31, "Ni 3d": 26, "In 5s": 5, "the rest": 7}, "states_at_the_fermi_level_per_eV_per_atom_of_its_element": {"Sc 3d": 0.79, "Ni 3d": 0.43, "In 5s": 0.05, "In 5p": 0.32}}, "ground_state": {"method": "r²SCAN", "program": "our DFT code", "energy_above_hull_meV_per_atom": 52, "magnetic_order": "none"}, "notes_on_the_results": {"notes": ["Within 1.5 eV of the Fermi level the density of states, per eV and atom and averaged over about 0.1 eV, is highest (3.06) at the lower end of that range. Within 1.5 eV of the Fermi level it is lowest (0.33) at +1.05 eV."]}, "run_times": {"this_property": ["Our DFT code, r²SCAN single point with density of states (20 atoms, 486 k-points, 2,560-point k-mesh for the density of states): 13 min on 16 vCPUs (Intel Xeon)."]}}